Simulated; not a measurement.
{"series": "Adsorption of the compounds MCl4 on AlN(10-10), with one F on each top Al and one H on each top N", "what_changes": "the central atom M", "about": "These values are gathered from the members' own records, and the series may have further members that aren't given here. A pair of members is compared in the methods that have both. The methods disagree on it if two put it in opposite orders, each by more than any stated margin, and it's otherwise too close to tell if one is within that margin. Signs are counted likewise. A percentage is null where the mean size is within the margin. Agreement between methods doesn't show that they're right.", "quantities": [{"quantity": "adsorption energy, in eV", "methods_and_checks": ["Plane-wave PAW DFT, with one adsorbate in a periodic slab's cell. A learned potential proposed the poses, r²SCAN+rVV10 relaxed the best, and the other functionals took its lowest structure, which they relaxed again on metals and left as it was elsewhere, so another form may be lower in them. Each value is for the lowest structure found in which the adsorbate stays whole, counted from the clean slab and the free adsorbate, and is negative for binding. A member that reacted in every start, or in effect in its lowest structure, is missing. Reactions weren't searched for and no barrier was calculated, so a member with no remark on a lower product may be only metastable too. Members can also differ in their cell, as each one's coverage shows, and unlike surfaces in their slab's thickness and in how fully they're ended."], "members": [{"member": "SiCl4", "note": "1.1 per nm²; no bond to the surface; its class is unchecked against measurements", "r²SCAN+rVV10": -0.47, "rev-vdW-DF2": -0.38, "RPBE-D3": -0.41, "HSE06-D3": -0.55, "ωB97M-V": -0.5}, {"member": "TiCl4", "note": "1.1 per nm²; Ti bonded to the surface's F at 2.26 Å, hydrogen-bonded; its class is unchecked against measurements", "r²SCAN+rVV10": -0.87, "rev-vdW-DF2": -0.61, "RPBE-D3": -0.56, "HSE06-D3": -0.97, "ωB97M-V": -0.89}, {"member": "ZrCl4", "note": "1.1 per nm²; Zr bonded to the surface's F at 2.34 Å, hydrogen-bonded; its class is unchecked against measurements", "r²SCAN+rVV10": -1.4, "rev-vdW-DF2": -1.1, "RPBE-D3": -1.0, "HSE06-D3": -1.51, "ωB97M-V": -1.49}, {"member": "HfCl4", "note": "1.1 per nm²; Hf bonded to the surface's F at 2.31 Å, hydrogen-bonded; its class is unchecked against measurements", "r²SCAN+rVV10": -1.39, "rev-vdW-DF2": -1.07, "RPBE-D3": -0.95, "HSE06-D3": -1.49, "ωB97M-V": -1.47}], "agreement": {"margin": 0.05, "all methods": {"on_each_member's_sign": {"agree": 4, "disagree": 0}, "on_each_pair's_order": {"agree": 5, "disagree": 0, "too_close_to_tell": 1}}, "rev-vdW-DF2 against r²SCAN+rVV10": {"on_each_member's_sign": {"agree": 4, "disagree": 0}, "on_each_pair's_order": {"agree": 5, "disagree": 0, "too_close_to_tell": 1}, "mean_difference": 0.242, "mean_absolute_difference_as_percent_of_the_mean_size": 23.5, "mean_absolute_difference_in_changes_between_members_as_percent_of_their_mean_size": 22.1}, "RPBE-D3 against r²SCAN+rVV10": {"on_each_member's_sign": {"agree": 4, "disagree": 0}, "on_each_pair's_order": {"agree": 5, "disagree": 0, "too_close_to_tell": 1}, "mean_difference": 0.302, "mean_absolute_difference_as_percent_of_the_mean_size": 29.3, "mean_absolute_difference_in_changes_between_members_as_percent_of_their_mean_size": 37.2}, "HSE06-D3 against r²SCAN+rVV10": {"on_each_member's_sign": {"agree": 4, "disagree": 0}, "on_each_pair's_order": {"agree": 5, "disagree": 0, "too_close_to_tell": 1}, "mean_difference": -0.0975, "mean_absolute_difference_as_percent_of_the_mean_size": 9.4, "mean_absolute_difference_in_changes_between_members_as_percent_of_their_mean_size": 2.7}, "ωB97M-V against r²SCAN+rVV10": {"on_each_member's_sign": {"agree": 4, "disagree": 0}, "on_each_pair's_order": {"agree": 5, "disagree": 0, "too_close_to_tell": 1}, "mean_difference": -0.055, "mean_absolute_difference_as_percent_of_the_mean_size": 5.3, "mean_absolute_difference_in_changes_between_members_as_percent_of_their_mean_size": 7.9}}}]}